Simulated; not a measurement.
{"formula": "Rb6(PF6)F6", "space_group": "R-3", "property": "magnetic ground state among collinear orders", "method": {"name": "r²SCAN", "program": "dft", "known_error": "On insulators without a U in our tests, it told rightly whether a magnet has a net moment or is an antiferromagnet in 124 of 135, missed measured ordered moments by 0.4 μB on average, and gave an order to 9 of 22 that really have none. Its competing phases and elements may have used any of our builds. Put on one zero, their energies agreed within 0.13 meV per atom in nine of ten, but about one magnetic run in fifty ended in another state."}, "notes": ["The moments are spins alone, and a site's is that within a sphere whose radius is about 0.4 of its atom's shortest bond.", "A label such as F1 counts that element's sites, in the structure's order.", "By the formula's charges, its anions' p bands have holes, which r²SCAN tends to spread too far. A real crystal would probably trap those, on single anions or between two, and so have a wider gap."], "caution": "Some of these results are doubtful; see the notes after them.", "structure": {"cell": {"a": 12.096, "c": 10.637}, "sites": [["Rb", "18f", 0.0249, 0.2287, 0.6528], ["P", "3a", 0, 0, 0], ["F", "18f", 0.0192, 0.2263, 0.3953], ["F", "18f", 0.0179, 0.1173, 0.9122]], "relaxed_in": "r²SCAN", "starting_structure": "a guess, made by putting other elements into a known structure and scaling its cell"}, "values": {"magnetic_order": "ferromagnetic", "kind_of_order_is_decided_in_this_method": false, "net_moment_μB_per_formula_unit": 1.0, "magnetisation_T": 0.026, "site_moments_μB": {"F1": 0.16}, "list_of_orders": [{"order": "parallel spins", "energy_meV_per_magnetic_atom": 0}, {"order": "spins opposed in 2/3 of the F1–F1 pairs at 3.45 Å", "energy_meV_per_magnetic_atom": 0.1}, {"order": "spins opposed in 5/9 of the F1–F1 pairs at 3.45 Å (0.2 μB on only 1/3 of the F)", "energy_meV_per_magnetic_atom": 7.5}, {"order": "parallel spins on F1 with the smaller F1 opposed (0.2 μB on only 1/3 of the F)", "energy_meV_per_magnetic_atom": 7.8}]}, "ground_state": {"method": "r²SCAN", "program": "dft", "energy_above_hull_meV_per_atom": 77}, "notes_on_the_results": {"notes": ["By their coarse meshes of k-points, the list's energies can be several meV off.", "The magnetic order is undecided, since the lowest states are too close to rank with confidence. One of them has opposed spins and no net moment, and the values are for another.", "This is the lowest state found from 11 collinear starts. The list's distances and energies, per magnetic atom, are from rougher runs with fewer k-points, on the structure relaxed from parallel spins. With the full k-points, and relaxed only where that promised a gain, the best other state lies 0.1 meV per magnetic atom higher. The list leaves out the state without moments, which lies at +26. The atoms that count as magnetic here are half of the F."]}}